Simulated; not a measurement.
{"formula": "Y2Al3Sn", "space_group": "Pmm2", "property": "orbital make-up of the electronic states", "method": {"name": "r²SCAN, with Löwdin's projections of the states", "program": "our DFT code", "known_error": "In our tests on 61 crystals, our DFT code and VASP agreed within 0.05 eV on a centre and 1 point on a share nine times in ten, but another choice of orbitals often changes a share by 10 to 60% of itself, and typically moves a centre by 0.1 eV, or by 0.3 for an early metal's d and 0.7 for a metal's p."}, "notes": ["Our DFT code projects the states on free atoms' orbitals, made orthogonal by Löwdin's method, and our own script averages over energy, so counts and shares are approximate.", "A shell's centre is the mean energy of the middle 80% of its filled states, over all its element's atoms, and its marks are the means around their 10% and 90% points. Its count includes its share of the bonds, so a formally empty shell has one too.", "Energies are from the Fermi level, and states are counted down to −17 eV. A shell may have gaps between its marks, so its centre is a mean and needn't be a level. Weight in a distant band can pull a mark far out, and the centre too.", "Densities of states are of both spins, and are converged to about 5%, except beside narrow peaks and in dips. Those at the Fermi level are averaged over about 0.1 eV, so beside a steep edge they take in its tail.", "The rest of the states lies in shells that aren't named, such as most elements' outer s, or in no orbital, as between the atoms. Most metals' empty p shells aren't projected on, so their neighbours' counts and shares take in part of that weight.", "The d shell of Y is wide enough to take in part of the neighbours' states, so its weight in the filled states and at the Fermi level can be too high.", "These states are calculated without spin–orbit coupling, which would split Sn 5p."], "structure": {"cell": {"a": 4.067, "b": 4.415, "c": 7.671}, "sites": [["Y", "1a", 0, 0, 0], ["Y", "1b", 0, 0.5, 0.4882], ["Al", "1c", 0.5, 0, 0.3235], ["Al", "1c", 0.5, 0, 0.6487], ["Al", "1d", 0.5, 0.5, 0.1707], ["Sn", "1d", 0.5, 0.5, 0.8301]], "relaxed_in": "r²SCAN", "starting_structure": "a guess, made by putting other elements into another crystal's structure, and relaxing or resizing it with learned potentials"}, "values": {"filled_shells": {"Y 4d": {"electrons_per_atom": 2.2, "centre_eV": -1.93, "lower_mark_eV": -6.0, "upper_mark_eV": -0.3}, "Al 3p": {"electrons_per_atom": 2.3, "centre_eV": -2.88, "lower_mark_eV": -6.9, "upper_mark_eV": -0.8}, "Sn 5s": {"electrons_per_atom": 1.2, "centre_eV": -8.57, "lower_mark_eV": -9.7, "upper_mark_eV": -4.5}, "Sn 5p": {"electrons_per_atom": 3.0, "centre_eV": -3.19, "lower_mark_eV": -6.2, "upper_mark_eV": -1.1}}, "states_at_the_fermi_level_per_eV_per_atom": 0.39, "mean_states_per_eV_per_atom_in_ranges_from_the_fermi_level": {"−1.5 to 0 eV": 0.5, "−0.3 to 0 eV": 0.43, "0 to 0.3 eV": 0.37, "0 to 1.5 eV": 0.38}, "shares_at_the_fermi_level_percent": {"Y 4d": 58, "Al 3p": 30, "Sn 5p": 5, "Sn 5s": 1, "the rest": 6}, "states_at_the_fermi_level_per_eV_per_atom_of_its_element": {"Y 4d": 0.68, "Al 3p": 0.24, "Sn 5s": 0.014, "Sn 5p": 0.13}}, "ground_state": {"method": "r²SCAN", "program": "our DFT code", "energy_above_hull_meV_per_atom": 79, "magnetic_order": "none"}, "notes_on_the_results": {"notes": ["Within 1.5 eV of the Fermi level the density of states, per eV and atom and averaged over about 0.1 eV, is highest (0.66) at +1.25 eV. Within 1.5 eV of the Fermi level it is lowest (0.14) at +0.60 eV."]}, "run_times": {"this_property": ["Our DFT code, r²SCAN single point with density of states (6 atoms, 360 k-points, 2,160-point k-mesh for the density of states): 30 s on 16 vCPUs (Intel Xeon)."]}}